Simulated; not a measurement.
{"material": "I4₁/a SrMoO₄(001) on F-43m ZnS(100)", "family": "junctions of semiconductors and insulators", "design": {"substrate": "ZnS", "film": "SrMoO4", "fit": 1}, "method": "One abrupt interface between two stoichiometric slabs in vacuum, at 0 K, with the film strained to the substrate. Indices are on the axes of each space group's standard setting. Each crystal was relaxed beforehand in r²SCAN+rVV10 in VASP. The learned potential PET-MAD ranked its faces and endings, and with D3 chose the arrangement, and but for magnetic metals and some other magnets set the film's thinning and inner displacements and each slab's far face, which DFT holds as they are. r²SCAN+rVV10 in our DFT code (PAW, 480 eV, dipole correction) relaxed up to 6 Å on each side of the interface, and the same atoms of each slab alone, for up to three pairs of endings. The values are those of the pair with the highest work of separation less the cost of its two cuts, which is the potential's less what the bare slabs gain in DFT. Band edges are those of the unstrained bulk crystals in HSE06, plus any spin–orbit shift from r²SCAN in VASP, lined up by the atoms' potentials in each slab's middle, and followed to the interface along any field there.", "check_against_measurements": {"summary": "The valence offsets were compared with published measurements on 103 pairs, whatever face was measured, and the conduction offsets on 40, many of them derived from measured gaps. They were 0.91 and 0.93 eV off (root mean square). Half of the valence offsets were within 0.38 eV, but 19 missed by over 1 eV, and the worst by 3.9 eV. Sorted afterwards, those with a face that is said to be made neutral by a partly filled plane, or with a warning of a field, did no better than predicting no change, and those with a gap of over 6 eV were about 1.2 eV off. The work and the dipole are unchecked. About a fifth of the library was added after this comparison: most of its magnets, ordered alloys and semimetals, every crystal of over 24 atoms, and those with Pr, Nd or a noble gas.", "properties": {"valence offset": {"bar": "missed, with a mean error in a change of 0.92 eV, against a bar of 0.35 and 1.76 for predicting no change", "least_change_taken_as_resolved": "0.95 eV"}, "conduction offset": {"bar": "missed, with a mean error in a change of 0.70 eV, against a bar of 0.35 and 1.42 for predicting no change", "least_change_taken_as_resolved": "0.95 eV"}}}, "known_limit": "Our DFT code often warns that a k-mesh, which is shifted off Γ, lacks the crystal's symmetry. For 107 bulk crystals with that warning, the HSE06 gaps were within 0.1 eV of VASP's. Its effect on the slabs is untested.", "warnings": ["Nothing tests how far the two crystals would react in time, or whether this interface could be grown. Other faces, endings or oxygen contents can give very different values."], "caution": "Some of these results are doubtful; see the notes after them.", "substrate": {"formula": "ZnS", "space_group": "F-43m", "lattice_lengths_A": [5.37, 5.37, 5.37], "face": "(100)", "cells_in_the_ending": 2, "outer_planes_before_relaxing": "Zn, S₂ at 1.3 Å, Zn₂ at 2.7 Å", "on_the_relaxed_bare_face": "each element's outermost atom lies at a depth of 0.0 Å for Zn and 0.2 Å for S", "hse06_gap_eV": 3.4, "r2scan_rvv10_gap_without_spin_orbit_coupling_eV": 2.7, "spin_orbit_coupling_included": true, "bare_ionisation_energy_eV": 6.3, "bare_electron_affinity_eV": 2.89}, "film": {"formula": "SrMoO4", "space_group": "I4_1/a", "lattice_lengths_A": [5.392, 5.392, 11.893], "face": "(001)", "cells_in_the_ending": 1, "outer_planes_before_relaxing": "O₂, SrMo at 1.0 Å, O₂ at 2.0 Å, O₂ at 3.0 Å", "on_the_relaxed_bare_face": "each element's outermost atom lies at a depth of 0.0 Å for O, 1.0 Å for Sr and 1.0 Å for Mo", "note": "The lattice lengths are the unstrained crystal's, and the bare levels the strained film's.", "hse06_gap_eV": 5.18, "r2scan_rvv10_gap_without_spin_orbit_coupling_eV": 4.1, "spin_orbit_coupling_included": true, "bare_ionisation_energy_eV": 8.22, "bare_electron_affinity_eV": 3.04}, "fit": "1 cell of SrMoO₄(001) on 2 of ZnS(100), with [010] along [001], in 28.8 Å² and 70 atoms; the film is strained by −0.4% and −0.4% in the plane and +0.2% along its normal", "values": {"valence_offset_eV": -2.92, "conduction_offset_eV": -1.15, "work_of_separation_J_per_m2": 0.82, "shortest_distance_across_A": 2.16, "interface_dipole_eV": -1.0, "alignment": "staggered (type II), with the lower conduction edge in SrMoO₄ and the higher valence edge in ZnS"}, "standard_errors": {}, "definitions": {"valence_offset_eV": "The film's valence edge less the substrate's.", "conduction_offset_eV": "The film's conduction edge less the substrate's.", "work_of_separation_J_per_m2": "The energy to part the interface into two relaxed slabs, with the film still strained.", "shortest_distance_across_A": "The shortest distance between an atom of the substrate and one of the film.", "interface_dipole_eV": "How far joining raises the film's levels against the substrate's, from where a common vacuum level puts them."}, "search": ["the learned potential PET-MAD, with D3's dispersion, relaxed 32 placings of 2 pairs of endings, and has a work of separation of 0.86 J/m² for this one", "ZnS(100) is made neutral by a partly filled outer plane, and ends, before relaxing and in 2 cells of its face, in Zn, S₂ at 1.3 Å, Zn₂ at 2.7 Å", "SrMoO₄ ends, before relaxing and in one cell of its face, in O₂, SrMo at 1.0 Å, O₂ at 2.0 Å, O₂ at 3.0 Å"], "other_endings": ["in the same DFT with ZnS ending in S, Zn₂ at 1.3 Å, S₂ at 2.7 Å, which ranks 0.58 J/m² behind: valence offset −1.42 eV, conduction offset +0.36 eV, dipole −1.28 eV and work of separation 0.53 J/m², with a bare ionisation energy of 8.09 eV for ZnS and O–Zn nearest across (its joined cell's furthest atom, of O, moved 0.88 Å)"], "bonding": "shortest distance across 2.16 Å (O–Zn, the film's atom first); contacts within 1.17 times their covalent radii and 0.7 Å of both atoms' shortest: O–Zn 6.9 per nm² at 2.16 Å, Sr–S 6.9 per nm² at 3.36–3.37 Å", "structure": {"cell_A": [[3.798, 3.798, 0.0], [-3.798, 3.798, 0.0], [0.0, 0.0, 51.2]], "symbols": "Zn S S Zn Zn S S Zn Zn S S Zn Zn S S Zn Zn S S Zn Zn S S Zn Zn S S Zn O O Sr Mo O O O O Sr Mo O O O O Sr Mo O O O O Sr Mo O O O O Sr Mo O O O O Sr Mo O O O O Sr Mo O O", "substrate_atoms": 28, "positions_from_the_learned_potential_A": [[1.89, 1.9, 6.54], [-0.21, 1.9, 6.74], [0.2, 5.7, 6.73], [3.8, 3.8, 8.12], [-0.0, 3.8, 8.12], [1.9, 3.78, 9.47], [-1.9, 3.82, 9.48], [1.9, 1.9, 10.84], [-1.9, 1.9, 10.81], [-0.0, 1.9, 12.16], [0.0, 5.7, 12.16], [-3.8, 3.8, 13.5], [0.0, 3.8, 13.5], [1.9, 3.8, 14.84], [-1.9, 3.8, 14.84], [1.9, 1.9, 16.19], [-1.9, 1.9, 16.19], [0.0, 1.9, 17.53], [0.0, 5.7, 17.53], [-3.79, 3.8, 18.89], [0.0, 3.8, 18.87], [1.89, 3.76, 20.21], [-1.88, 3.83, 20.21], [-1.89, 5.69, 21.64], [-1.89, 1.89, 21.48], [-0.08, 1.69, 22.9], [0.09, 5.9, 22.9], [0.01, 3.8, 23.51], [0.49, 5.44, 44.66], [-0.45, 2.15, 44.66], [-1.88, 5.69, 43.69], [-1.88, 1.89, 43.67], [2.24, 4.18, 42.75], [-2.2, 3.4, 42.75], [-0.32, 5.24, 41.72], [0.36, 2.34, 41.72], [-3.78, 3.79, 40.75], [0.02, 3.79, 40.75], [1.45, 4.14, 39.77], [-1.41, 3.44, 39.77], [0.48, 1.56, 38.75], [-0.44, 6.03, 38.75], [-1.88, 1.89, 37.77], [-1.88, 5.69, 37.77], [-1.54, 4.25, 36.78], [1.58, 3.33, 36.78], [-0.32, 1.43, 35.77], [0.36, 6.15, 35.77], [0.02, 3.79, 34.79], [-3.78, 3.79, 34.78], [-2.34, 4.13, 33.8], [2.38, 3.46, 33.8], [0.48, 5.36, 32.79], [-0.44, 2.23, 32.79], [-1.88, 5.69, 31.8], [-1.88, 1.89, 31.81], [2.26, 4.25, 30.82], [-2.22, 3.33, 30.82], [-0.35, 5.23, 29.77], [0.39, 2.35, 29.77], [-3.78, 3.79, 28.85], [0.02, 3.79, 28.81], [1.45, 4.15, 27.82], [-1.42, 3.44, 27.82], [0.45, 1.52, 26.8], [-0.42, 6.07, 26.8], [-1.89, 1.9, 25.8], [-1.89, 5.7, 25.88], [-1.51, 4.23, 24.95], [1.52, 3.37, 24.95]], "relaxed_positions_A": [[1.89, 1.9, 6.54], [-0.21, 1.9, 6.74], [0.2, 5.7, 6.73], [3.8, 3.8, 8.12], [-0.0, 3.8, 8.12], [1.9, 3.78, 9.47], [-1.9, 3.82, 9.48], [1.9, 1.9, 10.84], [-1.9, 1.9, 10.81], [0.0, 1.9, 12.16], [0.0, 5.7, 12.16], [-3.8, 3.8, 13.5], [0.0, 3.8, 13.5], [1.9, 3.8, 14.84], [-1.9, 3.8, 14.84], [1.9, 1.9, 16.19], [-1.9, 1.9, 16.19], [0.0, 1.9, 17.53], [0.0, 5.7, 17.53], [-3.8, 3.8, 18.88], [0.0, 3.8, 18.86], [1.88, 3.76, 20.21], [-1.88, 3.83, 20.21], [-1.89, 5.7, 21.64], [-1.89, 1.9, 21.48], [-0.08, 1.68, 22.93], [0.09, 5.91, 22.93], [0.01, 3.8, 23.47], [0.49, 5.44, 44.64], [-0.46, 2.15, 44.64], [-1.89, 5.69, 43.66], [-1.89, 1.89, 43.65], [2.23, 4.19, 42.72], [-2.21, 3.4, 42.73], [-0.33, 5.24, 41.7], [0.35, 2.34, 41.69], [-3.78, 3.79, 40.73], [0.01, 3.79, 40.73], [1.44, 4.15, 39.75], [-1.42, 3.45, 39.74], [0.47, 1.56, 38.73], [-0.45, 6.03, 38.72], [-1.89, 1.89, 37.74], [-1.89, 5.69, 37.74], [-1.55, 4.25, 36.76], [1.57, 3.33, 36.76], [-0.33, 1.43, 35.74], [0.35, 6.15, 35.74], [0.01, 3.79, 34.76], [-3.79, 3.79, 34.76], [-2.35, 4.13, 33.78], [2.37, 3.46, 33.77], [0.47, 5.36, 32.77], [-0.45, 2.23, 32.76], [-1.89, 5.69, 31.78], [-1.89, 1.89, 31.78], [2.25, 4.25, 30.8], [-2.22, 3.33, 30.8], [-0.35, 5.23, 29.78], [0.38, 2.36, 29.78], [-3.79, 3.79, 28.81], [0.01, 3.79, 28.8], [1.45, 4.15, 27.82], [-1.42, 3.44, 27.82], [0.45, 1.53, 26.82], [-0.42, 6.06, 26.81], [-1.89, 1.9, 25.76], [-1.89, 5.69, 25.88], [-1.51, 4.23, 24.95], [1.53, 3.36, 24.95]], "largest_force_eV_per_A": 0.051}, "notes_on_the_results": {"warnings": ["ZnS's bare levels, and so the dipole, are those of its partly filled plane, and may be far from a real surface's. So may the line-up, where the crystals hardly bond."]}, "run_times": ["structure search with the learned potential PET-MAD and D3 (70 atoms): 149 s on 16 vCPUs (AMD EPYC).", "r²SCAN+rVV10 potentials and edges of a bulk crystal in our DFT code, 2 runs (2 to 12 atoms): 4 to 10 s each on 16 vCPUs (AMD EPYC, Intel Xeon).", "HSE06 band edges of a bulk crystal in our DFT code, 2 runs (2 to 12 atoms): 9 to 11 s each on 16 vCPUs (AMD EPYC, Intel Xeon).", "r²SCAN+rVV10 relaxation of a slab in our DFT code, 5 runs (28 to 70 atoms): 25 to 301 s each on 16 vCPUs (AMD EPYC, Intel Xeon).", "r²SCAN+rVV10 single point of a slab in our DFT code, 5 runs (28 to 70 atoms): 10 to 79 s each on 16 vCPUs (AMD EPYC, Intel Xeon)."]}